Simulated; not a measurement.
{"formula": "Ba3Sn4P6", "space_group": "P2_1/m", "property": "band gap", "method": {"name": "HSE06, without phonons or spin–orbit coupling, but for the values that name the coupling", "program": "dft", "known_error": "In our tests on 150 semiconductors to which it gave 1 to 4 eV, HSE06 missed the measured gap by 0.3 eV on average, and was up to about 1 eV too narrow in ionic ones."}, "notes": ["The change that spin–orbit coupling makes to the gap is from HSE06 made self-consistent with it.", "Coordinates of k are in the reciprocal axes of the conventional cell."], "structure": {"cell": {"a": 8.088, "b": 7.69, "c": 12.214, "beta": 99.76}, "sites": [["Ba", "2e", -0.0014, 0.25, 0.4756], ["Ba", "2e", 0.0935, 0.25, 0.8611], ["Ba", "2e", 0.5845, 0.25, 0.849], ["Sn", "2e", 0.1618, 0.25, 0.186], ["Sn", "2e", 0.6833, 0.25, 0.1882], ["Sn", "4f", 0.4739, 0.0655, 0.3947], ["P", "2e", 0.3945, 0.25, 0.069], ["P", "2e", 0.8865, 0.25, 0.0551], ["P", "4f", 0.1822, 0.5183, 0.3087], ["P", "4f", 0.2754, 0.0176, 0.6885]], "relaxed_in": "r²SCAN+rVV10", "starting_structure": "a guess, made by putting other elements into another crystal's structure, and relaxing or resizing it with learned potentials"}, "values": {"band_gap_eV": 1.27, "gap_type": "direct", "valence_top_at": "zone-boundary point k = (0, 0, 0.5)", "conduction_bottom_at": "zone-boundary point k = (0, 0, 0.5)", "least_direct_gap_eV": 1.27, "band_gap_with_spin_orbit_eV": 1.27, "least_direct_gap_with_spin_orbit_eV": 1.27}, "ground_state": {"method": "r²SCAN+rVV10", "program": "dft", "energy_above_hull_meV_per_atom": 28, "band_gap_eV": 0.89, "band_gap_with_spin_orbit_eV": 0.89, "magnetic_order": "none"}, "run_times": {"this_property": ["HSE06 single point with band energies, 2 runs (26 atoms): 22 s (8 k-points, bands at 2 k-points) and 28 s (18 k-points, bands at 4 k-points) on 32 vCPUs (AMD EPYC).", "HSE06+SOC single point with band energies (26 atoms, 8 k-points, bands at 2 k-points): 2.2 min on 32 vCPUs (AMD EPYC).", "Together these used 96 vCPU-minutes."]}}